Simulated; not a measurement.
{"material": "Fd-3m Ge(110) on P6₃/m Si₃N₄(10-10)", "family": "junctions of semiconductors and insulators", "design": {"substrate": "Si3N4", "film": "Ge", "fit": 1}, "method": "One abrupt interface between two stoichiometric slabs in vacuum, at 0 K, with the film strained to the substrate. Indices are on the axes of each space group's standard setting. Each crystal was relaxed beforehand in r²SCAN+rVV10 in VASP. The learned potential PET-MAD ranked its faces and endings, and with D3 chose the arrangement, and but for magnetic metals and some other magnets set the film's thinning and inner displacements and each slab's far face, which DFT holds as they are. r²SCAN+rVV10 in our DFT code (PAW, 480 eV, dipole correction) relaxed up to 6 Å on each side of the interface, and the same atoms of each slab alone, for up to three pairs of endings. The values are those of the pair with the highest work of separation less the cost of its two cuts, which is the potential's less what the bare slabs gain in DFT. Band edges are those of the unstrained bulk crystals in HSE06, plus any spin–orbit shift from r²SCAN in VASP, lined up by the atoms' potentials in each slab's middle, and followed to the interface along any field there.", "check_against_measurements": {"summary": "The valence offsets were compared with published measurements on 103 pairs, whatever face was measured, and the conduction offsets on 40, many of them derived from measured gaps. They were 0.91 and 0.93 eV off (root mean square). Half of the valence offsets were within 0.38 eV, but 19 missed by over 1 eV, and the worst by 3.9 eV. Sorted afterwards, those with a face that is said to be made neutral by a partly filled plane, or with a warning of a field, did no better than predicting no change, and those with a gap of over 6 eV were about 1.2 eV off. The work and the dipole are unchecked. About a fifth of the library was added after this comparison: most of its magnets, ordered alloys and semimetals, every crystal of over 24 atoms, and those with Pr, Nd or a noble gas.", "properties": {"valence offset": {"bar": "missed, with a mean error in a change of 0.92 eV, against a bar of 0.35 and 1.76 for predicting no change", "least_change_taken_as_resolved": "0.95 eV"}, "conduction offset": {"bar": "missed, with a mean error in a change of 0.70 eV, against a bar of 0.35 and 1.42 for predicting no change", "least_change_taken_as_resolved": "0.95 eV"}}}, "known_limit": "Our DFT code often warns that a k-mesh, which is shifted off Γ, lacks the crystal's symmetry. For 107 bulk crystals with that warning, the HSE06 gaps were within 0.1 eV of VASP's. Its effect on the slabs is untested.", "warnings": ["Nothing tests how far the two crystals would react in time, or whether this interface could be grown. Other faces, endings or oxygen contents can give very different values."], "caution": "Some of these results are doubtful; see the notes after them.", "substrate": {"formula": "Si3N4", "space_group": "P6_3/m", "lattice_lengths_A": [7.597, 7.597, 2.903], "face": "(10-10)", "cells_in_the_ending": 1, "outer_planes_before_relaxing": "Si, N₃ at 0.6 Å, Si at 1.1 Å, Si at 1.5 Å", "on_the_relaxed_bare_face": "each element's outermost atom lies at a depth of 0.0 Å for N and 0.1 Å for Si", "hse06_gap_eV": 5.79, "r2scan_rvv10_gap_without_spin_orbit_coupling_eV": 4.97, "spin_orbit_coupling_included": false, "bare_ionisation_energy_eV": 7.59, "bare_electron_affinity_eV": 1.8}, "film": {"formula": "Ge", "space_group": "Fd-3m", "lattice_lengths_A": [5.658, 5.658, 5.658], "face": "(110)", "cells_in_the_ending": 1, "outer_planes_before_relaxing": "Ge₂, Ge₂ at 2.0 Å", "note": "The lattice lengths are the unstrained crystal's, and the bare levels the strained film's.", "hse06_gap_eV": 0.67, "r2scan_rvv10_gap_without_spin_orbit_coupling_eV": 0.44, "spin_orbit_coupling_included": true, "bare_ionisation_energy_eV": 4.58, "bare_electron_affinity_eV": 3.91}, "fit": "4 cells of Ge(110) on 4 of Si₃N₄(10-10), with [1-10] along [1-213], in 88.2 Å² and 264 atoms; the film is strained by +1.7% and −4.2% in the plane and +1.4% along its normal", "values": {"valence_offset_eV": 2.14, "conduction_offset_eV": -2.98, "work_of_separation_J_per_m2": 2.31, "shortest_distance_across_A": 1.91, "interface_dipole_eV": -0.87, "alignment": "straddling (type I), with the lower conduction edge in Ge and the higher valence edge in Ge"}, "standard_errors": {}, "definitions": {"valence_offset_eV": "The film's valence edge less the substrate's.", "conduction_offset_eV": "The film's conduction edge less the substrate's.", "work_of_separation_J_per_m2": "The energy to part the interface into two relaxed slabs, with the film still strained.", "shortest_distance_across_A": "The shortest distance between an atom of the substrate and one of the film.", "interface_dipole_eV": "How far joining raises the film's levels against the substrate's, from where a common vacuum level puts them."}, "search": ["the learned potential PET-MAD, with D3's dispersion, relaxed 32 placings, and has a work of separation of 2.25 J/m² for this one", "Si₃N₄ ends, before relaxing and in one cell of its face, in Si, N₃ at 0.6 Å, Si at 1.1 Å, Si at 1.5 Å", "Ge ends, before relaxing and in one cell of its face, in Ge₂, Ge₂ at 2.0 Å", "the far face of Ge, away from the interface, is capped with hydrogen, which the count of atoms includes"], "other_endings": [], "bonding": "shortest distance across 1.91 Å (Ge–N, the film's atom first); contacts within 1.17 times their covalent radii and 0.7 Å of both atoms' shortest: Ge–N 4.5 per nm² at 1.91–1.92 Å, Ge–Si 4.5 per nm² at 2.38–2.46 Å", "structure": {"cell_A": [[2.903, 7.597, 0.0], [-8.708, 7.597, 0.0], [0.0, 0.0, 56.0]], "symbols": "Si N N N Si Si N N Si Si N N N Si Si N N N Si Si N N Si Si N N N Si Si N N N Si Si N N Si Si N N N Si Si N N N Si Si N N Si Si N N N Si Si N N N Si Si N N Si Si N N N Si Si N N N Si Si N N Si Si N N N Si Si N N N Si Si N N Si Si N N N Si Si N N N Si Si N N Si Si N N N Si Si N N N Si Si N N Si Si N N N Si Si N N N Si Si N N Si Si N N N Si Si N N N Si Si N N Si Si N N N Si Si N N N Si Si N N Si Si N N N Si Ge Ge Ge Ge Ge Ge Ge Ge Ge Ge Ge Ge Ge Ge Ge Ge Ge Ge Ge Ge Ge Ge H H Ge Ge Ge Ge Ge Ge Ge Ge Ge Ge Ge Ge Ge Ge Ge Ge Ge Ge Ge Ge Ge Ge H H Ge Ge Ge Ge Ge Ge Ge Ge Ge Ge Ge Ge Ge Ge Ge Ge Ge Ge Ge Ge Ge Ge H H Ge Ge Ge Ge Ge Ge Ge Ge Ge Ge Ge Ge Ge Ge Ge Ge Ge Ge Ge Ge Ge Ge H H", "substrate_atoms": 168, "positions_from_the_learned_potential_A": [[-7.98, 7.37, 7.33], [-3.63, 11.39, 7.15], [-6.53, 6.57, 7.27], [-5.08, 8.99, 7.45], [-3.63, 9.93, 7.86], [-3.63, 12.61, 8.23], [-5.08, 12.87, 9.18], [-3.63, 9.95, 9.62], [-5.08, 10.01, 10.56], [-5.08, 13.0, 10.92], [-6.53, 6.23, 11.36], [-5.08, 8.61, 11.58], [-5.08, 11.4, 11.58], [-3.63, 7.81, 12.07], [-5.08, 11.18, 13.31], [-6.53, 7.6, 13.78], [-3.63, 10.37, 13.8], [-5.08, 12.77, 14.01], [-6.53, 6.0, 14.45], [-3.63, 8.97, 14.83], [-5.08, 9.0, 15.78], [-6.53, 6.19, 16.18], [-5.08, 13.82, 17.13], [-5.08, 9.19, 17.5], [-3.63, 10.03, 17.95], [-5.08, 12.42, 18.15], [-5.08, 7.6, 18.17], [-3.63, 11.61, 18.65], [-7.98, 7.38, 19.88], [-3.64, 11.39, 20.36], [-6.54, 6.58, 20.37], [-5.07, 8.96, 20.61], [-3.62, 9.81, 21.05], [-3.65, 12.77, 21.38], [-5.07, 12.82, 22.37], [-3.6, 10.06, 22.77], [-5.07, 10.04, 23.68], [-5.08, 12.94, 24.11], [-6.53, 6.19, 24.58], [-5.05, 8.56, 24.57], [-5.13, 11.35, 24.78], [-3.65, 7.74, 25.11], [-5.08, 7.37, 7.33], [-3.63, 3.79, 7.15], [-3.63, 6.57, 7.27], [-2.18, 8.99, 7.45], [-0.73, 9.93, 7.86], [-3.63, 5.01, 8.23], [-5.08, 5.27, 9.18], [-0.73, 9.95, 9.62], [-2.18, 10.01, 10.56], [-5.08, 5.4, 10.92], [-3.63, 6.23, 11.36], [-2.18, 8.61, 11.58], [-2.18, 11.4, 11.58], [-0.73, 7.81, 12.07], [-2.18, 11.18, 13.31], [-3.63, 7.6, 13.78], [-0.73, 10.37, 13.8], [-5.08, 5.17, 14.01], [-3.63, 6.0, 14.45], [-0.73, 8.97, 14.83], [-2.18, 9.0, 15.78], [-3.63, 6.19, 16.18], [-5.08, 6.22, 17.13], [-2.18, 9.19, 17.5], [-0.73, 10.03, 17.95], [-5.08, 4.82, 18.15], [-2.18, 7.6, 18.17], [-3.63, 4.01, 18.65], [-5.08, 7.38, 19.88], [-3.63, 3.78, 20.36], [-3.63, 6.57, 20.37], [-2.18, 8.96, 20.61], [-0.73, 9.79, 21.06], [-3.63, 5.17, 21.38], [-5.1, 5.21, 22.3], [-0.73, 9.97, 22.79], [-2.17, 10.06, 23.76], [-5.09, 5.38, 24.01], [-3.61, 6.23, 24.3], [-2.19, 8.61, 24.76], [-2.12, 11.45, 24.76], [-0.74, 7.75, 25.18], [0.72, 7.37, 7.33], [-6.53, 11.39, 7.15], [2.18, 6.57, 7.27], [-7.98, 8.99, 7.45], [-6.53, 9.93, 7.86], [-6.53, 12.61, 8.23], [0.73, 5.27, 9.18], [-6.53, 9.95, 9.62], [0.73, 2.41, 10.56], [0.72, 5.4, 10.92], [2.18, 6.23, 11.36], [-7.98, 8.61, 11.58], [0.73, 3.8, 11.58], [-6.53, 7.81, 12.07], [0.73, 3.58, 13.31], [2.18, 7.6, 13.78], [-6.53, 10.37, 13.8], [0.73, 5.17, 14.01], [2.18, 6.0, 14.45], [-6.53, 8.97, 14.83], [-7.98, 9.0, 15.78], [2.18, 6.19, 16.18], [0.73, 6.22, 17.13], [-7.98, 9.19, 17.5], [-6.53, 10.03, 17.95], [0.73, 4.82, 18.15], [-7.98, 7.6, 18.17], [-6.53, 11.61, 18.65], [0.73, 7.38, 19.88], [-6.52, 11.39, 20.36], [2.18, 6.57, 20.39], [-7.99, 8.96, 20.61], [-6.53, 9.8, 21.03], [-6.52, 12.77, 21.41], [0.73, 5.2, 22.35], [-6.53, 10.01, 22.74], [0.72, 2.46, 23.7], [0.73, 5.34, 24.09], [2.17, 6.19, 24.56], [-7.99, 8.55, 24.56], [0.79, 3.78, 24.81], [-6.51, 7.83, 25.1], [-2.18, 7.37, 7.33], [-0.72, 3.79, 7.15], [-0.73, 6.57, 7.27], [0.73, 8.99, 7.45], [-0.73, 2.33, 7.86], [-0.73, 5.01, 8.23], [-2.18, 5.27, 9.18], [-0.73, 2.35, 9.62], [-2.18, 2.41, 10.56], [-2.18, 5.4, 10.92], [-0.73, 6.23, 11.36], [0.73, 8.61, 11.58], [-2.18, 3.8, 11.58], [2.18, 7.81, 12.07], [-2.18, 3.58, 13.31], [-0.73, 7.6, 13.78], [-0.73, 2.78, 13.8], [-2.18, 5.17, 14.01], [-0.73, 6.0, 14.45], [-0.73, 1.38, 14.83], [0.73, 9.0, 15.78], [-0.73, 6.19, 16.18], [-2.18, 6.22, 17.13], [0.73, 9.19, 17.5], [-0.73, 2.43, 17.95], [-2.18, 4.82, 18.15], [0.73, 7.6, 18.17], [-0.73, 4.01, 18.65], [-2.18, 7.38, 19.88], [-0.71, 3.79, 20.35], [-0.72, 6.58, 20.38], [0.73, 8.96, 20.61], [-0.73, 2.21, 21.06], [-0.71, 5.17, 21.38], [-2.16, 5.17, 22.3], [-0.75, 2.47, 22.79], [-2.2, 2.46, 23.76], [-2.16, 5.35, 24.0], [-0.72, 6.19, 24.46], [0.71, 8.6, 24.75], [-2.25, 3.83, 24.8], [2.18, 7.81, 25.16], [-6.63, 9.26, 47.65], [-7.15, 11.64, 47.65], [0.28, 4.51, 45.63], [-1.72, 3.09, 45.63], [-6.62, 9.26, 43.6], [-7.16, 11.64, 43.6], [0.28, 4.51, 41.57], [-5.35, 8.79, 41.57], [-6.62, 9.26, 39.54], [-7.16, 11.64, 39.54], [0.28, 4.51, 37.51], [-1.72, 3.09, 37.51], [-6.62, 9.26, 35.48], [-7.16, 11.64, 35.48], [0.28, 4.51, 33.45], [-5.35, 8.79, 33.46], [-6.53, 9.28, 31.37], [1.53, 4.04, 31.42], [0.46, 4.49, 29.25], [-1.9, 3.08, 29.25], [-6.73, 8.83, 27.27], [-6.51, 11.13, 26.09], [-5.73, 8.91, 48.85], [0.65, 4.39, 48.85], [-5.18, 13.06, 47.65], [-8.6, 7.84, 47.65], [1.73, 8.31, 45.63], [-0.27, 6.89, 45.63], [-5.17, 13.06, 43.6], [-8.61, 7.84, 43.6], [1.73, 8.31, 41.57], [-3.89, 12.59, 41.57], [-5.17, 13.06, 39.54], [-8.61, 7.84, 39.54], [1.73, 8.31, 37.51], [-0.27, 6.89, 37.51], [-5.17, 13.06, 35.48], [-8.61, 7.84, 35.48], [1.73, 8.31, 33.45], [-3.89, 12.59, 33.46], [-5.15, 13.05, 31.42], [-8.53, 7.85, 31.46], [1.64, 8.36, 29.58], [-0.2, 6.8, 29.58], [-6.11, 12.81, 27.88], [2.67, 7.69, 27.52], [-4.28, 12.71, 48.85], [2.1, 8.19, 48.85], [-3.0, 3.57, 47.65], [-3.52, 5.94, 47.65], [-4.8, 6.41, 45.63], [-3.9, 12.59, 45.63], [-2.99, 3.56, 43.6], [-3.53, 5.94, 43.6], [-4.8, 6.41, 41.57], [-1.72, 3.09, 41.57], [-2.99, 3.56, 39.54], [-3.53, 5.94, 39.54], [-4.8, 6.41, 37.51], [-3.89, 12.59, 37.51], [-2.99, 3.56, 35.48], [-3.53, 5.94, 35.48], [-4.8, 6.41, 33.45], [-1.72, 3.09, 33.46], [-2.97, 3.57, 31.42], [-3.61, 5.93, 31.37], [-4.84, 6.42, 29.26], [-4.03, 12.56, 29.29], [-3.66, 4.01, 26.09], [-3.5, 6.41, 27.18], [-2.1, 3.22, 48.85], [-4.43, 6.29, 48.85], [-1.55, 7.37, 47.65], [-2.07, 9.74, 47.65], [-3.35, 10.21, 45.63], [-5.35, 8.79, 45.63], [-1.54, 7.36, 43.6], [-2.08, 9.74, 43.6], [-3.35, 10.21, 41.57], [-0.27, 6.89, 41.57], [-1.54, 7.36, 39.54], [-2.08, 9.74, 39.54], [-3.35, 10.21, 37.51], [-5.35, 8.79, 37.51], [-1.54, 7.36, 35.48], [-2.08, 9.74, 35.48], [-3.35, 10.21, 33.45], [-0.27, 6.89, 33.46], [-1.62, 7.35, 31.46], [-2.09, 9.75, 31.42], [-3.21, 10.27, 29.29], [-5.28, 8.81, 29.26], [-1.22, 7.49, 27.52], [-1.13, 9.98, 27.91], [-0.65, 7.02, 48.85], [-2.98, 10.09, 48.85]], "relaxed_positions_A": [[-7.98, 7.37, 7.33], [-3.63, 11.39, 7.15], [-6.53, 6.57, 7.27], [-5.08, 8.99, 7.45], [-3.63, 9.93, 7.86], [-3.63, 12.61, 8.23], [-5.08, 12.87, 9.18], [-3.63, 9.95, 9.62], [-5.08, 10.01, 10.56], [-5.08, 13.0, 10.92], [-6.53, 6.23, 11.36], [-5.08, 8.61, 11.58], [-5.08, 11.4, 11.58], [-3.63, 7.81, 12.07], [-5.08, 11.18, 13.31], [-6.53, 7.6, 13.78], [-3.63, 10.37, 13.8], [-5.08, 12.77, 14.01], [-6.53, 6.0, 14.45], [-3.63, 8.97, 14.83], [-5.08, 9.0, 15.78], [-6.53, 6.19, 16.18], [-5.08, 13.82, 17.13], [-5.08, 9.19, 17.5], [-3.63, 10.03, 17.95], [-5.08, 12.42, 18.15], [-5.08, 7.6, 18.17], [-3.63, 11.61, 18.65], [-7.98, 7.38, 19.88], [-3.64, 11.39, 20.36], [-6.54, 6.57, 20.37], [-5.07, 8.96, 20.6], [-3.62, 9.81, 21.05], [-3.65, 12.77, 21.39], [-5.07, 12.82, 22.38], [-3.6, 10.06, 22.78], [-5.07, 10.04, 23.69], [-5.08, 12.94, 24.12], [-6.53, 6.2, 24.59], [-5.05, 8.57, 24.59], [-5.14, 11.35, 24.79], [-3.65, 7.74, 25.13], [-5.08, 7.37, 7.33], [-3.63, 3.79, 7.15], [-3.63, 6.57, 7.27], [-2.18, 8.99, 7.45], [-0.73, 9.93, 7.86], [-3.63, 5.01, 8.23], [-5.08, 5.27, 9.18], [-0.73, 9.95, 9.62], [-2.18, 10.01, 10.56], [-5.08, 5.4, 10.92], [-3.63, 6.23, 11.36], [-2.18, 8.61, 11.58], [-2.18, 11.4, 11.58], [-0.73, 7.81, 12.07], [-2.18, 11.18, 13.31], [-3.63, 7.6, 13.78], [-0.73, 10.37, 13.8], [-5.08, 5.17, 14.01], [-3.63, 6.0, 14.45], [-0.73, 8.97, 14.83], [-2.18, 9.0, 15.78], [-3.63, 6.19, 16.18], [-5.08, 6.22, 17.13], [-2.18, 9.19, 17.5], [-0.73, 10.03, 17.95], [-5.08, 4.82, 18.15], [-2.18, 7.6, 18.17], [-3.63, 4.01, 18.65], [-5.08, 7.38, 19.88], [-3.64, 3.78, 20.36], [-3.63, 6.57, 20.37], [-2.18, 8.96, 20.6], [-0.73, 9.79, 21.07], [-3.63, 5.17, 21.38], [-5.1, 5.21, 22.31], [-0.73, 9.96, 22.79], [-2.17, 10.06, 23.77], [-5.09, 5.39, 24.01], [-3.61, 6.24, 24.3], [-2.19, 8.61, 24.77], [-2.1, 11.46, 24.77], [-0.74, 7.75, 25.21], [0.72, 7.37, 7.33], [-6.53, 11.39, 7.15], [2.18, 6.57, 7.27], [-7.98, 8.99, 7.45], [-6.53, 9.93, 7.86], [-6.53, 12.61, 8.23], [0.73, 5.27, 9.18], [-6.53, 9.95, 9.62], [0.73, 2.41, 10.56], [0.72, 5.4, 10.92], [2.18, 6.23, 11.36], [-7.98, 8.61, 11.58], [0.73, 3.8, 11.58], [-6.53, 7.81, 12.07], [0.73, 3.58, 13.31], [2.18, 7.6, 13.78], [-6.53, 10.37, 13.8], [0.73, 5.17, 14.01], [2.18, 6.0, 14.45], [-6.53, 8.97, 14.83], [-7.98, 9.0, 15.78], [2.18, 6.19, 16.18], [0.73, 6.22, 17.13], [-7.98, 9.19, 17.5], [-6.53, 10.03, 17.95], [0.73, 4.82, 18.15], [-7.98, 7.6, 18.17], [-6.53, 11.61, 18.65], [0.73, 7.38, 19.88], [-6.52, 11.4, 20.36], [2.18, 6.57, 20.38], [-7.99, 8.96, 20.6], [-6.53, 9.8, 21.04], [-6.52, 12.77, 21.41], [0.73, 5.2, 22.36], [-6.53, 10.0, 22.74], [0.72, 2.45, 23.7], [0.73, 5.34, 24.09], [2.17, 6.2, 24.57], [-7.99, 8.56, 24.58], [0.8, 3.78, 24.8], [-6.51, 7.83, 25.15], [-2.18, 7.37, 7.33], [-0.72, 3.79, 7.15], [-0.73, 6.57, 7.27], [0.73, 8.99, 7.45], [-0.73, 2.33, 7.86], [-0.73, 5.01, 8.23], [-2.18, 5.27, 9.18], [-0.73, 2.35, 9.62], [-2.18, 2.41, 10.56], [-2.18, 5.4, 10.92], [-0.73, 6.23, 11.36], [0.73, 8.61, 11.58], [-2.18, 3.8, 11.58], [2.18, 7.81, 12.07], [-2.18, 3.58, 13.31], [-0.73, 7.6, 13.78], [-0.73, 2.78, 13.8], [-2.18, 5.17, 14.01], [-0.73, 6.0, 14.45], [-0.73, 1.38, 14.83], [0.73, 9.0, 15.78], [-0.73, 6.19, 16.18], [-2.18, 6.22, 17.13], [0.73, 9.19, 17.5], [-0.73, 2.43, 17.95], [-2.18, 4.82, 18.15], [0.73, 7.6, 18.17], [-0.73, 4.01, 18.65], [-2.18, 7.38, 19.88], [-0.71, 3.79, 20.35], [-0.72, 6.57, 20.37], [0.73, 8.96, 20.61], [-0.73, 2.21, 21.06], [-0.71, 5.17, 21.38], [-2.16, 5.17, 22.3], [-0.75, 2.45, 22.79], [-2.2, 2.45, 23.77], [-2.16, 5.36, 24.0], [-0.72, 6.2, 24.47], [0.71, 8.61, 24.76], [-2.25, 3.83, 24.8], [2.18, 7.82, 25.2], [-6.63, 9.26, 47.65], [-7.16, 11.64, 47.65], [0.27, 4.51, 45.63], [-1.73, 3.09, 45.64], [-6.62, 9.26, 43.61], [-7.16, 11.64, 43.6], [0.27, 4.51, 41.58], [-5.35, 8.79, 41.58], [-6.62, 9.26, 39.55], [-7.16, 11.64, 39.55], [0.27, 4.51, 37.52], [-1.72, 3.09, 37.52], [-6.62, 9.26, 35.49], [-7.16, 11.64, 35.49], [0.27, 4.51, 33.46], [-5.35, 8.79, 33.46], [-6.53, 9.28, 31.38], [1.52, 4.02, 31.44], [0.44, 4.52, 29.29], [-1.9, 3.05, 29.3], [-6.73, 8.81, 27.3], [-6.52, 11.13, 26.1], [-5.73, 8.91, 48.85], [0.65, 4.39, 48.85], [-5.18, 13.06, 47.65], [-8.61, 7.84, 47.65], [1.73, 8.31, 45.63], [-0.27, 6.89, 45.64], [-5.17, 13.06, 43.61], [-8.62, 7.84, 43.6], [1.72, 8.31, 41.58], [-3.9, 12.58, 41.58], [-5.17, 13.05, 39.55], [-8.62, 7.84, 39.55], [1.72, 8.31, 37.52], [-0.27, 6.89, 37.52], [-5.17, 13.05, 35.49], [-8.62, 7.84, 35.49], [1.72, 8.31, 33.46], [-3.9, 12.58, 33.46], [-5.17, 13.04, 31.44], [-8.53, 7.84, 31.47], [1.65, 8.34, 29.59], [-0.22, 6.82, 29.59], [-6.13, 12.78, 27.9], [2.67, 7.66, 27.53], [-4.28, 12.71, 48.85], [2.1, 8.19, 48.85], [-3.0, 3.56, 47.65], [-3.53, 5.94, 47.65], [-4.8, 6.41, 45.63], [-3.9, 12.59, 45.64], [-2.99, 3.56, 43.61], [-3.54, 5.94, 43.6], [-4.81, 6.41, 41.58], [-1.72, 3.09, 41.58], [-3.0, 3.56, 39.55], [-3.54, 5.94, 39.55], [-4.81, 6.41, 37.52], [-3.9, 12.58, 37.52], [-3.0, 3.56, 35.49], [-3.54, 5.94, 35.49], [-4.81, 6.41, 33.46], [-1.72, 3.09, 33.46], [-2.97, 3.58, 31.44], [-3.63, 5.92, 31.38], [-4.88, 6.41, 29.28], [-4.05, 12.55, 29.31], [-3.64, 4.01, 26.11], [-3.51, 6.43, 27.21], [-2.11, 3.21, 48.85], [-4.43, 6.29, 48.85], [-1.55, 7.36, 47.65], [-2.08, 9.74, 47.65], [-3.35, 10.21, 45.63], [-5.35, 8.79, 45.64], [-1.54, 7.36, 43.61], [-2.08, 9.74, 43.6], [-3.36, 10.21, 41.58], [-0.27, 6.89, 41.58], [-1.54, 7.36, 39.55], [-2.08, 9.74, 39.55], [-3.36, 10.21, 37.52], [-5.35, 8.79, 37.52], [-1.54, 7.36, 35.49], [-2.08, 9.74, 35.49], [-3.36, 10.21, 33.46], [-0.27, 6.89, 33.46], [-1.63, 7.35, 31.47], [-2.09, 9.76, 31.44], [-3.19, 10.28, 29.31], [-5.27, 8.82, 29.29], [-1.23, 7.52, 27.53], [-1.12, 9.99, 27.92], [-0.65, 7.01, 48.85], [-2.98, 10.09, 48.85]], "largest_force_eV_per_A": 0.018}, "notes_on_the_results": {"warnings": ["The slab of Si₃N₄ carries a field, by which its levels are put 0.19 eV higher at the interface than in its middle. The values are less sure for that.", "Alone, the slab of Si₃N₄ has states deep in its gap, as a face that isn't fully reconstructed does. Its bare levels, the dipole and the work may therefore be far from a real surface's, and so may the line-up where the crystals hardly bond.", "Alone, the slab of Ge has states deep in its gap, as a face that isn't fully reconstructed does. Its bare levels, the dipole and the work may therefore be far from a real surface's, and so may the line-up where the crystals hardly bond.", "The joined cell has rearranged, moving an atom of Ge in Ge by 1.5 Å, and another search could end elsewhere."]}, "run_times": ["structure search with the learned potential PET-MAD and D3 (264 atoms): 741 s on 16 vCPUs (AMD EPYC).", "r²SCAN+rVV10 potentials and edges of a bulk crystal in our DFT code, 2 runs (2 to 14 atoms): 3 to 7 s each on 16 vCPUs (AMD EPYC).", "HSE06 band edges of a bulk crystal in our DFT code, 2 runs (2 to 14 atoms): 4 to 12 s each on 16 vCPUs (AMD EPYC).", "r²SCAN+rVV10 relaxation of a slab in our DFT code, 3 runs (96 to 264 atoms): 133 to 612 s each on 16 vCPUs (Intel Xeon).", "r²SCAN+rVV10 single point of a slab in our DFT code, 3 runs (96 to 264 atoms): 58 to 436 s each on 16 vCPUs (AMD EPYC)."]}